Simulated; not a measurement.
{"formula": "Bi2AuF12", "space_group": "P-1", "property": "altermagnetism and spin splitting", "method": {"name": "r²SCAN+rVV10", "program": "dft", "known_error": "Its classing of a given order agreed with a second analysis for all 137 antiferromagnets in our tests, so it is as sure as the calculated order and structure."}, "notes": ["The values leave out spin–orbit coupling.", "The remaining notes are on the crystal's structure and ground state.", "Without a U, the gap in r²SCAN+rVV10 of a compound with moments on an open d shell can be several times too narrow.", "With spin–orbit coupling a gap in r²SCAN+rVV10 is usually too narrow, so it needn't be nearer the real one than the gap without.", "r²SCAN+rVV10 can choose the wrong magnetic order, or give one to a crystal that really has none."], "caution": "The crystal's structure or ground state is in some doubt; see the notes after the results.", "values": {"is_altermagnet": false, "largest_spin_moment_within_a_sphere_μB": 0.57}, "structure": {"cell": {"a": 5.03, "b": 5.35, "c": 8.632, "alpha": 79.04, "beta": 90.68, "gamma": 72.26}, "sites": [["Bi", "2i", 0.2401, 0.5388, 0.7165], ["Au", "1a", 0, 0, 0], ["F", "2i", 0.1764, 0.3076, 0.933], ["F", "2i", 0.1412, 0.2727, 0.6159], ["F", "2i", 0.1502, 0.2304, 0.2805], ["F", "2i", 0.3148, 0.7701, 0.875], ["F", "2i", 0.3471, 0.7597, 0.5339], ["F", "2i", 0.3637, 0.6853, 0.2197]], "relaxed_in": "r²SCAN+rVV10", "starting_structure": "a guess, made by putting other elements into another crystal's structure, and relaxing or resizing it with learned potentials"}, "ground_state": {"method": "r²SCAN+rVV10", "program": "dft", "energy_above_hull_meV_per_atom": 78, "magnetic_order": "antiferromagnetic"}, "notes_on_the_results": {"notes": ["In the calculated order, spins are opposed in all of the Au–Au pairs at 5.03 Å and in all at 5.35 Å. The real crystal's pattern can be another.", "It isn't an altermagnet, since a translation takes one spin's atoms to the other's, which makes the two spins' bands the same at every k-point. None of the orders that were searched is one.", "The remaining notes are on the crystal's structure and ground state.", "The ground state's band edges weren't searched for again with spin–orbit coupling, so its gap with that may be too wide."]}}